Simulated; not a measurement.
{"property": "local vibrational modes of a defect", "host": "In₀.₅Ga₀.₅As, with In and Ga in alternate (001) planes (the real alloy is mostly random)", "formula": "InGaAs2", "defect": "S on a site of As paired with a vacancy of Ga", "symbol": "S_As–v_Ga", "charge": "-2", "space_group_of_the_host": "P-4m2", "series": ["Local modes of S on a site of As paired with another defect, in In₀.₅Ga₀.₅As, with In and Ga in alternate (001) planes (the real alloy is mostly random)", "Local modes of S_As–v_Ga in In₀.₅Ga₀.₅As, with In and Ga in alternate (001) planes (the real alloy is mostly random), by charge", "Local modes of S_As–v_Ga(-2) across hosts"], "method": "Every value is calculated by DFT, and not measured, in the plane-wave PAW program VASP 6.6.1, and is in the meta-GGA r²SCAN unless it's under another method's name. The cell has 64 sites, on the lattice of r²SCAN in our DFT code, with a shifted 2×2×2 k-mesh, a cutoff of 500 eV and the PAW files As_GW, Ga_d_GW, In_d and S_GW. Its charge has a uniform background, and its forces no correction for that. Each run began with a rough one in PBEsol, from neutral atoms, whose mismatch in charge can set off a BRMIX warning there. The form and spin that it starts from were the lowest at this charge in HSE06, in a search of many sites, shapes and spins in our DFT code, on an earlier build, in which this charge is stable for some Fermi levels. That leaves out states whose carrier spreads into the host's bands. Such a search misses a lower form in about 4% of cases. r²SCAN relaxed that start, and moved the light atom (S#1) by ±0.02 Å along three axes. The other force constants began as the perfect supercell's in r²SCAN, with guessed springs for new bonds. Those that a local mode needs were then calculated, by further moves along it, until at least 95% of it lay along calculated moves. That analysis is by our own code. To compare methods, r²SCAN, the screened hybrid HSE06 and the GGAs PBEsol and RPBE were each set to relax the defect in a cell of 64 sites with one k-point, and to move it there along the highest of those modes, up to three (only the highest of a degenerate set), allowing for a small change in their shape. All keep that one lattice. Each method's own would change its values. There is no dispersion term, spin–orbit coupling, temperature or zero-point expansion of the lattice.", "lab_check": "For modes of heavier atoms, r²SCAN passed a check against 45 measured lines in semiconductors, with none in an oxide. It found no mode for one. Its harmonic values of the rest were 2.0% off on average and 9% at worst, and its changes between defects in one host were 8% off, with the right sign in 269 of the 270 that were over 3%. HSE06 was about 2% off, and PBEsol and RPBE 3 to 4% too low. Over both H and heavier atoms, 45 isotope shifts were 4.6% off. Most of the measured lines were read in abstracts, reviews and tables, and no mode in a gap of the host's bands was among them.", "known_error": "No larger cell was tried in this host. In silicon, a cell of this size with this k-mesh mostly gave wavenumbers up to 3% lower than one of 216 sites, and another structure for H beside Pt or Ag. Harder PAW files at 950 eV changed 115 defects' modes by 0.5% on average and 7% at most. Moving every atom changed three defects' by at most 0.2%. A mode near a band's edge can count as local in one cell and not in another, and one can be missed if it's weakly localised, above all in a gap, or if it lies mostly on a displaced neighbour. Under 1,000 cm⁻¹ HSE06's values, which come from its forces, are now and then rough. ", "definitions": "A local mode here lies outside the perfect crystal's phonon bands (over 1% above their top, or in a gap and 2.5% clear of them), and has at least 30% of its kinetic energy on the light atoms and their neighbours. The defect's other atoms may have modes of their own, which are given apart, and only where they were calculated and lie over 2% above the bands. The point group is that of the atoms within about 3 Å of the defect, to 0.05 Å. Modes that it makes degenerate are given as one, at their mean, since the cell's shape and its k-points can split them, and can lower the point group too. Wavenumbers are harmonic unless they're called anharmonic, and are for each element's commonest isotope. Whether a mode shows in infrared absorption or Raman scattering isn't calculated. A light atom's force constants and own wavenumbers are with every other atom held, along its three principal axes, and aren't lines of a spectrum. Its quartiles are those of the wavenumbers among which its kinetic energy along that axis is shared once all atoms move. Inside the host's bands these are rough, since they rest mostly on the perfect crystal's force constants, and are no sharp lines. A small v is a vacancy.", "notes": ["The perfect host's force constants were partly calculated with the PAW file In_d_GW in place of In_d."], "structure_in_r²SCAN": {"shape": "One S lies on a 4-fold site of As, with 1 Ga at 2.37 Å and 2 In at 2.56 Å. A 4-fold site of Ga is empty, 2.70 Å from the S.", "point_group": "Cs", "atoms_Å": {"S#1": "0.000 0.000 0.000", "Ga#2": "0.001 -1.909 -1.402", "In#3": "-2.062 0.184 1.500", "In#4": "2.062 0.184 1.500"}, "largest_force_left_eV/Å": 0.007}, "electrons_in_r²SCAN": {"net_spin_μB": 0, "least_gap_within_one_spin_at_the_k_point_eV": 1.23, "energies_of_other_net_spins_above_it_unrelaxed_with_64_sites_and_one_k_point_eV": {"2 μB": 1.28}}, "top_of_the_host's_phonon_bands_in_r²SCAN": "267 cm⁻¹, from the force constants of a perfect cell of 216 sites. Those lack the long-range field of the longest longitudinal optical waves, which may lie higher, or in a gap. Without that field a gap among the optical bands can also close, and a mode in it then isn't listed.", "local_modes": [{"r²SCAN_wavenumber_cm⁻¹": 288, "degeneracy": 1, "lies": "8% above the host's phonon bands", "motion": "It mainly stretches Ga#2–S#1.", "shares_of_its_kinetic_energy": {"S#1": 0.78, "Ga#2": 0.14}, "moves_for_a_longest_of_1": {"S#1": "0.00 0.64 0.77", "Ga#2": "0.00 -0.26 -0.13", "In#3": "0.03 -0.02 -0.06", "In#4": "-0.03 -0.02 -0.06"}, "changes_of_bonds_with_those_moves": {"S#1–Ga#2": 1.25, "S#1–In#4": -0.56, "S#1–In#3": -0.55}, "direction_of_S#1's_move": "39° from the c axis", "isotopes_in_r²SCAN": [{"change": "³⁴S in place of ³²S at S#1", "wavenumber_cm⁻¹": 282, "shift_cm⁻¹": -6.6}], "by_method_with_64_sites_and_one_k_point_cm⁻¹": {"r²SCAN": 291, "HSE06": 290, "PBEsol": 283, "RPBE": 284}, "methods'_range_as_%_of_their_mean": 2.9}, {"r²SCAN_wavenumber_cm⁻¹": 285, "degeneracy": 1, "lies": "7% above the host's phonon bands", "shares_of_its_kinetic_energy": {"S#1": 0.84, "In#3": 0.04, "In#4": 0.04}, "moves_for_a_longest_of_1": {"S#1": "-1.00 0.00 0.00", "Ga#2": "0.10 0.00 0.00", "In#3": "0.10 0.00 -0.07", "In#4": "0.10 0.00 0.07"}, "changes_of_bonds_with_those_moves": {"S#1–In#4": 0.93, "S#1–In#3": -0.93}, "direction_of_S#1's_move": "90° from the c axis", "isotopes_in_r²SCAN": [{"change": "³⁴S in place of ³²S at S#1", "wavenumber_cm⁻¹": 278, "shift_cm⁻¹": -7.1}], "by_method_with_64_sites_and_one_k_point_cm⁻¹": {"r²SCAN": 288, "HSE06": 287, "PBEsol": 277, "RPBE": 287}, "methods'_range_as_%_of_their_mean": 3.8}], "light_atoms_in_r²SCAN": [{"atom": "S#1", "neighbours_Å": {"Ga#2": 2.369, "In#4": 2.556, "In#3": 2.556}, "principal_axes": [{"axis": "-1.00 -0.01 -0.01", "force_constant_eV/Å²": 8.49, "own_wavenumber_cm⁻¹": 269, "quartiles_cm⁻¹": [290, 290, 290]}, {"axis": "-0.01 0.59 0.80", "force_constant_eV/Å²": 8.29, "own_wavenumber_cm⁻¹": 266, "quartiles_cm⁻¹": [290, 290, 290]}, {"axis": "0.00 -0.80 0.59", "force_constant_eV/Å²": 3.16, "own_wavenumber_cm⁻¹": 164, "quartiles_cm⁻¹": [100, 170, 200]}]}], "bonds_by_method_with_64_sites_and_one_k_point_Å": {"S#1–Ga#2": {"r²SCAN": 2.364, "HSE06": 2.364, "PBEsol": 2.363, "RPBE": 2.376}}, "host_crystal": {"primitive_cell_Å": ["4.1530 0.0000 0.0000", "0.0000 4.1530 0.0000", "0.0000 0.0000 5.9224"], "supercell_matrices": {"64 sites": [[2, -2, 0], [2, 2, 0], [0, 0, 2]]}}, "run_times": ["r²SCAN relaxation, force constants and local modes, in VASP, in the small cell, on a 2×2×2 k-mesh (63 atoms): 2,554 s on 32 vCPUs (AMD EPYC).", "r²SCAN relaxation and displacements, in VASP, in the small cell (63 atoms): 1,119 s on 16 vCPUs (AMD EPYC).", "HSE06 relaxation and displacements, in VASP, in the small cell (63 atoms): 1,864 s on 32 vCPUs (AMD EPYC).", "PBEsol relaxation and displacements, in VASP, in the small cell (63 atoms): 321 s on 16 vCPUs (Intel Xeon).", "RPBE relaxation and displacements, in VASP, in the small cell (63 atoms): 483 s on 16 vCPUs (AMD EPYC).", "r²SCAN single point at another spin, in VASP, in the small cell (63 atoms): 98 s on 32 vCPUs (AMD EPYC)."]}